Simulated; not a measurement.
{"formula": "Cs2BeH4", "space_group": "Pnma", "property": "effective masses", "method": {"name": "r²SCAN without spin–orbit coupling or phonons, as the bare bands' conductivity masses, averaged over each edge's carriers at 300 K", "program": "The DFT code and BoltzTraP2 26.3.1", "known_error": "We have no test on bands as narrow as its holes', whose masses depend strongly on the functional, and whose real carriers often hop as small polarons, while in our tests the electrons' masses of 12 semiconductors were 8% off HSE06's."}, "notes": ["A carrier's mass is the harmonic mean over directions.", "The distance to the next band is the least at one k-point, among the states within 0.1 eV of the edge.", "Coordinates of k are in the reciprocal axes of the conventional cell.", "The remaining notes are on the crystal's structure and ground state.", "The gap in r²SCAN is typically 20 to 30% too narrow, by our tests."], "caution": "The crystal's structure or ground state is in some doubt; see the notes after the results.", "structure": {"cell": {"a": 8.382, "b": 6.077, "c": 10.637}, "sites": [["Cs", "4c", 0.0143, 0.25, 0.1812], ["Cs", "4c", 0.3447, 0.25, 0.9038], ["Be", "4c", 0.25, 0.25, 0.5874], ["H", "4c", 0.1946, 0.25, 0.4564], ["H", "4c", 0.4245, 0.25, 0.596], ["H", "8d", 0.1877, 0.0532, 0.6499]], "relaxed_in": "r²SCAN", "starting_structure": "a guess, made by putting other elements into another crystal's structure, and relaxing or resizing it with learned potentials"}, "values": {"electron_mass_mₑ": 1.3, "electron_masses_by_direction_mₑ": {"along b": 1.1, "along a": 1.2, "along c": 1.5}, "electron_density_of_states_mass_mₑ": 3.1, "effective_density_of_conduction_states_at_300_K_per_cm3": 1.4e+20, "conduction_bottom_at": "near k = (0.13, 0.01, 0)", "distance_to_the_next_conduction_band_eV": 0.0, "hole_mass_mₑ": 3.5, "hole_masses_by_direction_mₑ": {"along a": 3.3, "along c": 3.5, "along b": 3.6}, "hole_density_of_states_mass_mₑ": 3.8, "effective_density_of_valence_states_at_300_K_per_cm3": 1.8e+20, "valence_top_at": "Γ", "distance_to_the_next_valence_band_eV": 0.0}, "ground_state": {"method": "r²SCAN", "program": "dft", "energy_above_hull_meV_per_atom": 0, "magnetic_order": "none"}, "notes_on_the_results": {"notes": ["The conduction band comes within 0.02 eV of its bottom at Γ too.", "The remaining notes are on the crystal's structure and ground state.", "Learned potentials relaxed some other structures of this formula and put them higher, and DFT didn't calculate them, so one may still be lower."]}, "run_times": {"this_property": ["r²SCAN single point with band energies, 6 runs (28 atoms, 24 k-points): from 17 s (bands at 214 k-points) to 48 s (bands at 320 k-points) on 16 vCPUs (Intel Xeon), summing to 3.0 min.", "r²SCAN single point with band energies (28 atoms, 24 k-points, bands at 1 k-point): 13 s on 4 vCPUs (Intel Xeon).", "BoltzTraP2, band interpolation and Boltzmann transport (28 atoms, 14 bands, 613 irreducible k-points): 10 s on 4 vCPUs (AMD EPYC).", "Together these used 50 vCPU-minutes."]}}